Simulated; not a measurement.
{"formula": "BaGa2O4", "space_group": "Cmc2_1", "property": "elastic stiffness", "method": {"name": "r²SCAN, from the stresses under strains of about 1% with the atoms relaxed, at 0 K", "program": "dft", "known_error": "In our tests of r²SCAN on semiconductors and insulators without moments, the bulk modulus was typically 6% from the measured one (167 crystals), and the shear modulus 4%, mostly too high (57)."}, "notes": ["The constants are the independent ones, in Voigt's notation, with x along a and y in the plane of a and b.", "The first three moduli are a polycrystal's, as Hill's means of Reuss's and Voigt's bounds, and they give the sound speeds and the Debye temperature. The hydrostatic bulk modulus is a single crystal's, in the limit of zero pressure. The minimum conductivity is Cahill's estimate of what vibrations alone would carry in the same solid fully disordered, at high temperature, and isn't the crystal's.", "An elastically stable crystal can still have unstable vibrations.", "The remaining notes are on the crystal's structure and ground state.", "The gap in r²SCAN is typically 20 to 30% too narrow, by our tests."], "structure": {"cell": {"a": 8.51, "b": 18.835, "c": 5.337}, "sites": [["Ba", "4a", 0, 0.1195, 0], ["Ba", "4a", 0, 0.37, 0.4643], ["Ga", "8b", 0.2042, 0.2102, 0.4728], ["Ga", "8b", 0.216, 0.0442, 0.4935], ["O", "4a", 0, 0.0525, 0.4845], ["O", "4a", 0, 0.2205, 0.3655], ["O", "8b", 0.2101, 0.3732, 0.8515], ["O", "8b", 0.2116, 0.2107, 0.818], ["O", "8b", 0.2243, 0.4635, 0.324]], "relaxed_in": "r²SCAN", "starting_structure": "a guess, made by putting other elements into another crystal's structure, and relaxing or resizing it with learned potentials"}, "values": {"bulk_modulus_GPa": 79.9, "shear_modulus_GPa": 37.3, "young_modulus_GPa": 96.9, "poisson_ratio": 0.3, "elastically_stable": true, "elastic_constants_GPa": {"C11": 112, "C12": 50.9, "C13": 36.9, "C22": 161, "C23": 77.1, "C33": 140, "C44": 40.3, "C55": 32.4, "C66": 33.9}, "density_g_per_cm3": 5.29, "hydrostatic_bulk_modulus_GPa": 77.3, "bulk_modulus_bounds_GPa": [77.3, 82.5], "shear_modulus_bounds_GPa": [36.8, 37.9], "universal_anisotropy_index": 0.21, "bulk_over_shear_modulus": 2.14, "young_moduli_along_x_y_z_GPa": [93.9, 110, 102], "linear_compressibilities_along_x_y_z_per_TPa": [6.61, 2.09, 4.24], "longitudinal_sound_speed_km_per_s": 4.95, "transverse_sound_speed_km_per_s": 2.66, "mean_sound_speed_km_per_s": 2.97, "debye_temperature_K": 356, "minimum_lattice_thermal_conductivity_W_per_m_K": 0.93}, "ground_state": {"method": "r²SCAN", "program": "dft", "energy_above_hull_meV_per_atom": 0, "magnetic_order": "none"}, "run_times": {"this_property": ["r²SCAN relaxation in a fixed cell for the elastic constants, 7 runs (28 atoms, 48 k-points): from 15 s (1 step) to 46 s (5 steps) on 16 vCPUs (AMD EPYC), summing to 4.1 min."]}}